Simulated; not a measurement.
{"formula": "Mn2ZnIn", "space_group": "P4/mmm", "property": "altermagnetism and spin splitting", "method": {"name": "r²SCAN", "program": "dft", "known_error": "Its classing of a given order agreed with a second analysis for all 137 antiferromagnets in our tests, so it is as sure as the calculated order and structure."}, "notes": ["In the calculated order, spins are opposed in half of the Mn–Mn pairs at 2.91 Å and in all at 3.87 Å. The real crystal's pattern can be another.", "The remaining notes are on the crystal's structure and ground state.", "A non-collinear magnetic order, of which none was calculated, may be lower.", "r²SCAN can give a metal moments that are too large, or that the real one lacks, and can choose the wrong order.", "r²SCAN's large moments on Mn made several metals' volumes over 5% too large in our tests."], "structure": {"cell": {"a": 4.115, "c": 3.874}, "sites": [["Mn", "2e", 0, 0.5, 0.5], ["Zn", "1a", 0, 0, 0], ["In", "1c", 0.5, 0.5, 0]], "relaxed_in": "r²SCAN", "starting_structure": "a guess, made by putting other elements into a known structure and scaling its cell"}, "values": {"is_altermagnet": false, "largest_spin_moment_within_a_sphere_μB": 3.88, "best_other_order_less_best_altermagnet_meV_per_magnetic_atom": -101}, "ground_state": {"method": "r²SCAN", "program": "dft", "energy_above_hull_meV_per_atom": 31, "magnetic_order": "antiferromagnetic"}, "notes_on_the_results": {"notes": ["It isn't an altermagnet, since a translation takes one spin's atoms to the other's, which makes the two spins' bands the same at every k-point. Of the orders that were searched, the best altermagnet lies 101 meV per Mn higher. That compares the best order of each sort on the structure and k-points of the search's rougher runs, and so leaves out what each gains by relaxing."]}}